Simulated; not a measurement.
{"formula": "Sr3BiAlO6", "space_group": "P2_1/c", "property": "Bader charges", "method": {"name": "r²SCAN, with Bader's analysis of the density", "program": "our DFT code", "known_error": "In our tests on over 100 crystals, our DFT code's and VASP's mean charges of an element differed by 0.01 e in the median, and by about 0.3 e at most, in perchlorates, where our DFT code's match a calculation with all the electrons."}, "notes": ["Sites are numbered by element in the order of the structure's list, and are given only where an element's atoms differ by 0.05 e or more.", "A Bader charge is not an oxidation state: in a salt it's usually smaller, and in an alloy it also counts how the atoms share the space.", "Our own script averages the atoms' charges, and gives any maximum of the density on a bond between two like atoms of a non-metal or metalloid to those atoms.", "The values leave out spin–orbit coupling.", "The remaining notes are on the crystal's structure and ground state.", "With spin–orbit coupling a gap in r²SCAN is usually too narrow, so it needn't be nearer the real one than the gap without."], "caution": "The crystal's structure or ground state is in some doubt; see the notes after the results.", "structure": {"cell": {"a": 5.231, "b": 23.745, "c": 7.386, "beta": 134.68}, "sites": [["Sr", "4e", 0.2296, 0.1741, 0.2257], ["Sr", "4e", 0.2335, 0.1748, 0.7282], ["Sr", "4e", 0.2569, 0.5589, 0.2618], ["Bi", "4e", 0.2587, 0.5591, 0.7483], ["Al", "4e", 0.2685, 0.7397, 0.2721], ["O", "4e", 0.1585, 0.0628, 0.1522], ["O", "4e", 0.2309, 0.2496, 0.9775], ["O", "4e", 0.2662, 0.6605, 0.2693], ["O", "4e", 0.2687, 0.7497, 0.5223], ["O", "4e", 0.2804, 0.6464, 0.782], ["O", "4e", 0.3229, 0.0519, 0.7415]], "relaxed_in": "r²SCAN", "starting_structure": "a guess, made by putting other elements into another crystal's structure, and relaxing or resizing it with learned potentials"}, "values": {"mean_charges_e": {"Sr": 1.58, "Bi": 1.65, "Al": 2.57, "O": -1.5}, "charges_of_unlike_sites_e": {"O1": -1.35, "O2": -1.64, "O3": -1.6, "O4": -1.64, "O5": -1.36, "O6": -1.38}, "mean_basin_volumes_Å3": {"Sr": 16.3, "Bi": 21.8, "Al": 3.4, "O": 14.8}}, "ground_state": {"method": "r²SCAN", "program": "our DFT code", "energy_above_hull_meV_per_atom": 0, "magnetic_order": "none"}, "notes_on_the_results": {"notes": ["The remaining notes are on the crystal's structure and ground state.", "The ground state's band edges weren't searched for again with spin–orbit coupling, so its gap with that may be too wide.", "Without spin–orbit coupling, a wide gap in r²SCAN of an oxide of Bi is typically within about 10% of the measured edge of absorption."]}, "run_times": {"this_property": ["Our DFT code, r²SCAN single point with Bader charges (44 atoms, 64 k-points): 41 s on 16 vCPUs (AMD EPYC)."]}}